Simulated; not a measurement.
{"series": "Selective deposition: Mo(cht)(CO)₃ [tricarbonyl(cycloheptatriene)molybdenum] on a layer of SiMe₂(NMe₂)₂ [bis(dimethylamino)dimethylsilane] on each surface", "what_changes": "the surface", "about": "These values are gathered from the members' own records, and the series may have further members that aren't given here. A pair of members is compared in the methods that have both. The methods disagree on it if two put it in opposite orders, each by more than any stated margin, and it's otherwise too close to tell if one is within that margin. Signs are counted likewise. A percentage is null where the mean size is within the margin. Agreement between methods doesn't show that they're right.", "quantities": [{"quantity": "the whole precursor's adsorption energy on the full layer, in eV", "methods_and_checks": ["Plane-wave PAW DFT on slabs in the DFT code. Learned potentials proposed the structures, r²SCAN+rVV10 converged them, and any other method is a single point on those. Energies have no zero-point terms. Each member has the fastest of its searched reactions, by transition-state theory at 250 °C and 10 Pa, so the sort can change along the series. A product can fall back until its by-product leaves, or until a further step uses it up, which is assumed to take a second. An H atom that splits off an arriving molecule on a metal is assumed not to return. The layer is one packing in a small periodic cell, on an ideal slab, and a missing molecule repeats in every cell. A real layer has a range of gaps, and boundaries and dirt, and can spread aside to make room. A co-reactant can also change it, as by hydrolysing a silane's remaining ligands. So these numbers don't say whether a real film grows. No barrier in a layer has been checked against a measurement. Forty cases on layers were searched again, from another seed and with twice the effort. In r²SCAN+rVV10, 76 bound states moved by 0.06 eV on average (5% of the binding), and three were lower by 0.2 to 0.9 eV. 126 reactions' tops moved by 0.15 eV (13% of their mean distance from the gas's level): 12 were lower by 0.2 to 1.3 eV, and 14 higher by 0.2 to 1.0. So the fastest rate at 250 °C moved over a hundredfold on 17 of 75 faces. Both searches share their potentials and their rules for sites, and can miss the same path. These are calculated steps on ideal slabs, and no forecast of whether or where a film grows, even where the methods agree. A rule that we built on such steps called 22 of 50 published cases of selective deposition rightly (44%), where always saying “no selectivity” gets 25."], "members": [{"member": "amorphous Al₂O₃ with 7.2 OH per nm²", "r²SCAN+rVV10": -0.68, "rev-vdW-DF2": -0.6, "optB88-vdW": -0.86, "HSE06-D3(BJ)": -0.72, "ωB97M-V": -0.74}, {"member": "bare Mo(110)", "note": "It binds more strongly beyond a barrier to its entry.", "r²SCAN+rVV10": -0.72, "rev-vdW-DF2": -0.59, "optB88-vdW": -0.84}, {"member": "bare W(110)", "note": "It binds more strongly beyond a barrier to its entry.", "r²SCAN+rVV10": -0.62, "rev-vdW-DF2": -0.51, "optB88-vdW": -0.73}]}, {"quantity": "the energy of the fastest reaction's top on the full layer, from the reactants, in eV"}, {"quantity": "the whole precursor's adsorption energy on the layer with one molecule missing, in eV", "methods_and_checks": ["Plane-wave PAW DFT on slabs in the DFT code. Learned potentials proposed the structures, r²SCAN+rVV10 converged them, and any other method is a single point on those. Energies have no zero-point terms. Each member has the fastest of its searched reactions, by transition-state theory at 250 °C and 10 Pa, so the sort can change along the series. A product can fall back until its by-product leaves, or until a further step uses it up, which is assumed to take a second. An H atom that splits off an arriving molecule on a metal is assumed not to return. The layer is one packing in a small periodic cell, on an ideal slab, and a missing molecule repeats in every cell. A real layer has a range of gaps, and boundaries and dirt, and can spread aside to make room. A co-reactant can also change it, as by hydrolysing a silane's remaining ligands. So these numbers don't say whether a real film grows. No barrier in a layer has been checked against a measurement. Forty cases on layers were searched again, from another seed and with twice the effort. In r²SCAN+rVV10, 76 bound states moved by 0.06 eV on average (5% of the binding), and three were lower by 0.2 to 0.9 eV. 126 reactions' tops moved by 0.15 eV (13% of their mean distance from the gas's level): 12 were lower by 0.2 to 1.3 eV, and 14 higher by 0.2 to 1.0. So the fastest rate at 250 °C moved over a hundredfold on 17 of 75 faces. Both searches share their potentials and their rules for sites, and can miss the same path. These are calculated steps on ideal slabs, and no forecast of whether or where a film grows, even where the methods agree. A rule that we built on such steps called 22 of 50 published cases of selective deposition rightly (44%), where always saying “no selectivity” gets 25."], "members": [{"member": "amorphous Al₂O₃ with 7.2 OH per nm²", "r²SCAN+rVV10": -1.14, "rev-vdW-DF2": -0.87, "optB88-vdW": -1.28, "HSE06-D3(BJ)": -1.12, "ωB97M-V": -1.1}, {"member": "bare Mo(110)", "r²SCAN+rVV10": -5.84, "rev-vdW-DF2": -5.26, "optB88-vdW": -5.15}, {"member": "bare W(110)", "r²SCAN+rVV10": -5.35, "rev-vdW-DF2": -4.59, "optB88-vdW": -4.32}]}, {"quantity": "the energy of the fastest reaction's top on the layer with one molecule missing, from the reactants, in eV"}]}